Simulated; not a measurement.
{"formula": "Ba3InCmS6", "space_group": "R-3c", "property": "altermagnetism and spin splitting", "method": {"name": "r²SCAN+rVV10", "program": "dft", "known_error": "Its classing of a given order agreed with a second analysis for all 137 antiferromagnets in our tests, so it is as sure as the calculated order and structure."}, "notes": ["These values belong to the calculated collinear order, which may well not be the real one, and another order would have others.", "The values leave out spin–orbit coupling.", "The remaining notes are on the crystal's structure and ground state.", "Nearly all the compounds of Cm from which the hull is built are copies of like elements' compounds, so a missing competing phase is likelier than usual.", "The gap in r²SCAN+rVV10 is typically 20 to 30% too narrow, by our tests.", "r²SCAN+rVV10 can choose the wrong magnetic order, or give one to a crystal that really has none."], "caution": "The crystal's structure or ground state is in some doubt; see the notes after the results.", "structure": {"cell": {"a": 12.116, "c": 13.904}, "sites": [["Ba", "18e", 0.3802, 0, 0.25], ["In", "6b", 0, 0, 0], ["Cm", "6a", 0, 0, 0.25], ["S", "36f", 0.0274, 0.1848, 0.3846]], "relaxed_in": "r²SCAN+rVV10", "starting_structure": "a guess, made by putting other elements into another crystal's structure, with its cell estimated from like compounds, by learned potentials and a fit to DFT's volumes"}, "values": {"is_altermagnet": false, "largest_spin_moment_within_a_sphere_μB": 6.7}, "ground_state": {"method": "r²SCAN+rVV10", "program": "dft", "energy_above_hull_meV_per_atom": 0, "magnetic_order": "antiferromagnetic", "kind_of_order_is_decided_in_this_method": false}, "notes_on_the_results": {"notes": ["In the calculated order, spins are opposed in all of the Cm–Cm pairs at 6.95 Å and in all at 7.37 Å. The real crystal's pattern can be another.", "It isn't an altermagnet, since an inversion takes one spin's atoms to the other's, which makes the two spins' bands the same at every k-point. None of the orders that were searched is one.", "The remaining notes are on the crystal's structure and ground state.", "The magnetic order is undecided, since the lowest states are too close to rank with confidence."]}}